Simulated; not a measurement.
{"series": "Guests on sites of Zn at the prismatic stacking fault on (1 1 -2 0), with a shift of 1/2[1 -1 0 1] in wurtzite ZnO", "what_changes": "the guest", "about": "These values are gathered from the members' own records, and the series may have further members that aren't given here. A pair of members is compared in the methods that have both. The methods disagree on it if two put it in opposite orders, each by more than any stated margin, and it's otherwise too close to tell if one is within that margin. Signs are counted likewise. A percentage is null where the mean size is within the margin. Agreement between methods doesn't show that they're right.", "quantities": [{"quantity": "the segregation energy on the site nearest the fault's middle, in eV", "methods_and_checks": ["Each energy is against a site far from the fault, and is negative where the fault binds the guest. r²SCAN relaxed a member in the DFT code, with plane waves and PAW, and any other functional is a single point on that structure, scaled to its own volume but for HSE06 and TASK. No segregation energy has been checked against a measurement."], "members": [{"member": "Li on a site of Zn, at a charge of −1", "r2SCAN": -0.039, "HSE06": -0.039, "PBEsol": -0.029}, {"member": "Be on a site of Zn, neutral", "r2SCAN": 0.063, "HSE06": 0.031, "PBEsol": 0.042}, {"member": "Na on a site of Zn, at a charge of −1", "r2SCAN": -0.156, "HSE06": -0.136, "PBEsol": -0.131}, {"member": "Mg on a site of Zn, neutral", "r2SCAN": 0.039, "HSE06": 0.037, "PBEsol": 0.032}, {"member": "Al on a site of Zn, at a charge of +1", "r2SCAN": 0.085, "HSE06": 0.068, "PBEsol": 0.058}, {"member": "Ca on a site of Zn, neutral", "r2SCAN": -0.158, "HSE06": -0.131, "PBEsol": -0.122}, {"member": "Sc on a site of Zn, at a charge of +1", "r2SCAN": 0.007, "HSE06": 0.011, "PBEsol": 0.001}, {"member": "Mn on a site of Zn, neutral", "r2SCAN": -0.072, "HSE06": -0.052, "PBEsol": -0.078}, {"member": "Fe on a site of Zn, at a charge of +1", "r2SCAN": 0.003, "HSE06": 0.005, "PBEsol": -0.022}, {"member": "Co on a site of Zn, neutral", "r2SCAN": -0.033, "HSE06": -0.013, "PBEsol": -0.062}, {"member": "Cu on a site of Zn, at a charge of −1", "note": "At some sites the cell has almost no gap, so a level is partly filled, and the guest needn't have the cell's charge.", "r2SCAN": -0.358, "HSE06": -0.455, "PBEsol": -0.252}, {"member": "Ga on a site of Zn, at a charge of +1", "r2SCAN": 0.059, "HSE06": 0.053, "PBEsol": 0.04}, {"member": "Ag on a site of Zn, at a charge of −1", "r2SCAN": -0.366, "HSE06": -0.33, "PBEsol": -0.323}, {"member": "Cd on a site of Zn, neutral", "r2SCAN": -0.133, "HSE06": -0.115, "PBEsol": -0.108}, {"member": "In on a site of Zn, at a charge of +1", "r2SCAN": -0.037, "HSE06": -0.023, "PBEsol": -0.036}, {"member": "Hg on a site of Zn, neutral", "r2SCAN": -0.379, "HSE06": -0.342, "PBEsol": -0.318}], "agreement": {"margin": 0.01, "all methods": {"on_each_member's_sign": {"agree": 14, "disagree": 0, "too_close_to_tell": 2}, "on_each_pair's_order": {"agree": 108, "disagree": 3, "too_close_to_tell": 9}}, "HSE06 against r2SCAN": {"on_each_member's_sign": {"agree": 14, "disagree": 0, "too_close_to_tell": 2}, "on_each_pair's_order": {"agree": 111, "disagree": 1, "too_close_to_tell": 8}, "mean_difference": 0.00275, "mean_absolute_difference_as_percent_of_the_mean_size": 17.7, "mean_absolute_difference_in_changes_between_members_as_percent_of_their_mean_size": 18.8}, "PBEsol against r2SCAN": {"on_each_member's_sign": {"agree": 14, "disagree": 0, "too_close_to_tell": 2}, "on_each_pair's_order": {"agree": 109, "disagree": 0, "too_close_to_tell": 11}, "mean_difference": 0.0104, "mean_absolute_difference_as_percent_of_the_mean_size": 22.5, "mean_absolute_difference_in_changes_between_members_as_percent_of_their_mean_size": 23.8}}}, {"quantity": "the segregation energy on the next site, 2.5 Å from the fault's middle, in eV", "methods_and_checks": ["Each energy is against a site far from the fault, and is negative where the fault binds the guest. r²SCAN relaxed a member in the DFT code, with plane waves and PAW, and any other functional is a single point on that structure, scaled to its own volume but for HSE06 and TASK. No segregation energy has been checked against a measurement."], "members": [{"member": "Li on a site of Zn, at a charge of −1", "r2SCAN": 0.041, "HSE06": 0.042, "PBEsol": 0.037}, {"member": "Be on a site of Zn, neutral", "r2SCAN": -0.094, "HSE06": -0.105, "PBEsol": -0.091}, {"member": "Na on a site of Zn, at a charge of −1", "r2SCAN": 0.133, "HSE06": 0.142, "PBEsol": 0.127}, {"member": "Mg on a site of Zn, neutral", "r2SCAN": -0.016, "HSE06": -0.015, "PBEsol": -0.012}, {"member": "Al on a site of Zn, at a charge of +1", "r2SCAN": -0.11, "HSE06": -0.113, "PBEsol": -0.103}, {"member": "Ca on a site of Zn, neutral", "r2SCAN": 0.076, "HSE06": 0.084, "PBEsol": 0.071}, {"member": "Sc on a site of Zn, at a charge of +1", "r2SCAN": -0.052, "HSE06": -0.049, "PBEsol": -0.051}, {"member": "Mn on a site of Zn, neutral", "r2SCAN": 0.02, "HSE06": 0.024, "PBEsol": 0.013}, {"member": "Fe on a site of Zn, at a charge of +1", "r2SCAN": -0.077, "HSE06": -0.079, "PBEsol": -0.078}, {"member": "Co on a site of Zn, neutral", "r2SCAN": 0.0, "HSE06": 0.001, "PBEsol": -0.007}, {"member": "Cu on a site of Zn, at a charge of −1", "note": "At some sites the cell has almost no gap, so a level is partly filled, and the guest needn't have the cell's charge.", "r2SCAN": 0.053, "HSE06": 0.14, "PBEsol": 0.052}, {"member": "Ga on a site of Zn, at a charge of +1", "r2SCAN": -0.081, "HSE06": -0.082, "PBEsol": -0.076}, {"member": "Ag on a site of Zn, at a charge of −1", "r2SCAN": 0.188, "HSE06": 0.202, "PBEsol": 0.169}, {"member": "Cd on a site of Zn, neutral", "r2SCAN": 0.079, "HSE06": 0.083, "PBEsol": 0.075}, {"member": "In on a site of Zn, at a charge of +1", "r2SCAN": -0.013, "HSE06": -0.01, "PBEsol": -0.01}, {"member": "Hg on a site of Zn, neutral", "r2SCAN": 0.111, "HSE06": 0.113, "PBEsol": 0.104}], "agreement": {"margin": 0.01, "all methods": {"on_each_member's_sign": {"agree": 14, "disagree": 0, "too_close_to_tell": 2}, "on_each_pair's_order": {"agree": 110, "disagree": 3, "too_close_to_tell": 7}}, "HSE06 against r2SCAN": {"on_each_member's_sign": {"agree": 14, "disagree": 0, "too_close_to_tell": 2}, "on_each_pair's_order": {"agree": 112, "disagree": 3, "too_close_to_tell": 5}, "mean_difference": 0.0075, "mean_absolute_difference_as_percent_of_the_mean_size": 13.5, "mean_absolute_difference_in_changes_between_members_as_percent_of_their_mean_size": 15.7}, "PBEsol against r2SCAN": {"on_each_member's_sign": {"agree": 14, "disagree": 0, "too_close_to_tell": 2}, "on_each_pair's_order": {"agree": 115, "disagree": 0, "too_close_to_tell": 5}, "mean_difference": -0.00237, "mean_absolute_difference_as_percent_of_the_mean_size": 7.3, "mean_absolute_difference_in_changes_between_members_as_percent_of_their_mean_size": 7.0}}}]}